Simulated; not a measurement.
{"formula": "Cs2Ac2IrO7", "space_group": "R-3c", "property": "orbital make-up of the electronic states", "method": {"name": "r²SCAN, with Löwdin's projections of the states", "program": "our DFT code", "known_error": "In our tests on 61 crystals, our DFT code and VASP agreed within 0.05 eV on a centre and 1 point on a share nine times in ten, but another choice of orbitals often changes a share by 10 to 60% of itself, and typically moves a centre by 0.1 eV, or by 0.3 for an early metal's d and 0.7 for a metal's p."}, "notes": ["Our DFT code projects the states on free atoms' orbitals, made orthogonal by Löwdin's method, and our own script averages over energy, so counts and shares are approximate.", "A shell's centre is the mean energy of the middle 80% of its filled states, over all its element's atoms, and its marks are the means around their 10% and 90% points. Its count includes its share of the bonds, so a formally empty shell has one too.", "What a shell has below the lowest energy that is counted, as in the 2s bands of N, O and F, is left out, so its count can be short.", "Energies are from the valence-band top, and states are counted down to −12 eV, or −17 for Cs 5p. A shell may have gaps between its marks, so its centre is a mean and needn't be a level. Weight in a distant band can pull a mark far out, and the centre too.", "The shares of the highest filled and the lowest empty state are means over any states that are degenerate with them. Those within 0.3 eV can differ, since a flatter band nearby can outweigh that state.", "The rest of the states lies in shells that aren't named, such as most elements' outer s, or in no orbital, as between the atoms. Most metals' empty p shells aren't projected on, so their neighbours' counts and shares take in part of that weight.", "The empty d shell of Cs isn't projected on, so the other atoms' shares take in part of that weight.", "The d shell of Ac is wide enough to take in part of the neighbours' states, so its weight in the filled states can be too high.", "The f shell of Ac is empty in the free atom, so its count is mixed in from other states, and its weight in the filled states depends much on the projection.", "These states are calculated without spin–orbit coupling, which would split Cs 5p and Ir 5d.", "The remaining notes are on the crystal's structure and ground state.", "With spin–orbit coupling a gap in r²SCAN is usually too narrow, so it needn't be nearer the real one than the gap without.", "The magnetic orders were compared without spin–orbit coupling, which is strong on Ir, and can change which is lowest.", "r²SCAN can choose the wrong magnetic order, or give one to a crystal that really has none."], "caution": "The crystal's structure or ground state is in some doubt; see the notes after the results.", "values": {"filled_shells": {"Cs 5p": {"electrons_per_atom": 5.9, "centre_eV": -7.37, "lower_mark_eV": -8.5, "upper_mark_eV": -5.5}, "Ac 6d": {"electrons_per_atom": 1.1, "centre_eV": -2.52, "lower_mark_eV": -6.5, "upper_mark_eV": -0.6}, "Ac 5f": {"electrons_per_atom": 0.4, "centre_eV": -2.26, "lower_mark_eV": -6.5, "upper_mark_eV": -0.6}, "Ir 5d": {"electrons_per_atom": 6.0, "centre_eV": -4.79, "lower_mark_eV": -6.2, "upper_mark_eV": -0.3}, "O 2p": {"electrons_per_atom": 4.8, "centre_eV": -2.16, "lower_mark_eV": -5.3, "upper_mark_eV": -0.6}}, "shares_within_0.3_eV_of_the_valence_band_top_percent": {"O 2p": 61, "Ir 5d": 30, "Ac 6d": 3, "Ac 5f": 1, "the rest": 4}, "shares_within_0.3_eV_of_the_conduction_band_bottom_percent": {"Ir 5d": 49, "O 2p": 42, "Ac 6d": 4, "Ac 5f": 1, "the rest": 4}, "shares_of_the_highest_filled_state_percent": {"O 2p": 66, "Ir 5d": 26, "Ac 6d": 1, "Ac 5f": 1, "the rest": 6}, "shares_of_the_lowest_empty_state_percent": {"Ir 5d": 51, "O 2p": 37, "Ac 6d": 7, "Ac 5f": 1, "the rest": 4}}, "structure": {"cell": {"a": 5.925, "c": 41.712}, "sites": [["Cs", "12c", 0, 0, 0.0872], ["Ac", "12c", 0, 0, 0.1918], ["Ir", "6b", 0, 0, 0], ["O", "6a", 0, 0, 0.25], ["O", "36f", 0.0239, 0.4432, 0.1916]], "relaxed_in": "r²SCAN", "starting_structure": "a guess, made by putting other elements into another crystal's structure, and relaxing or resizing it with learned potentials"}, "ground_state": {"method": "r²SCAN", "program": "our DFT code", "energy_above_hull_meV_per_atom": 0, "magnetic_order": "antiferromagnetic"}, "notes_on_the_results": {"notes": ["The highest energy at which Cs 5p holds most of the states is −6.29 eV, with no empty range between that and the next filled states.", "The remaining notes are on the crystal's structure and ground state.", "The ground state's band edges weren't searched for again with spin–orbit coupling, so its gap with that may be too wide.", "Without a U, the gap in r²SCAN of a compound with moments on an open d shell can be several times too narrow."]}, "run_times": {"this_property": ["Our DFT code, r²SCAN single point with density of states (48 atoms, 45 k-points, 240-point k-mesh for the density of states, spin-polarised): 7.5 min on 16 vCPUs (Intel Xeon)."]}}